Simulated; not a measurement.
{"what": "One Ar atom of 50 eV hits Si(100)-(2×1), with one Cl on each dimer atom, along the normal, as an ion from a plasma would", "aimed_at": "a point 0.1 Å from the highest atom, which is Cl", "series": "Other records change one of the energy, the projectile, the angle, the aim and the surface.", "method": "Born–Oppenheimer dynamics on r²SCAN forces from plane-wave PAW DFT in VASP, at a cutoff of 400 eV, with the PAW files Si_GW, H_GW, Cl_h and Ar_GW, the Γ point, Gaussian smearing of 0.08 eV and no dipole correction. Our script moved the atoms by velocity Verlet, with a varying time step. The slab was relaxed in r²SCAN, to forces of 0.03 eV/Å, and starts at rest, with no thermal or zero-point motion. The Ar arrives as a neutral atom with 50 eV far from the surface, and stands for an ion that has been neutralised on its way in. The atoms at the slab's back are on weak springs, with friction and a mass of at least 16 daltons, so that they take up the shock as a deep solid would. Atoms over 6.1 Å to the side of the first contact have a weaker friction, which takes up what would have spread sideways, unless the projectile has touched them or they're off their sites. Spin-polarised states are tried as atoms come loose. They're also tried every 70 steps while a bond is broken. If a trial's state is lower, and the atom or group that gains the moment is loose, that gets the difference back as motion, having been pulled back by too high a state. Otherwise the difference is lost. Whatever comes clear of the slab is taken out of the cell, and its energy is corrected for the rest of its way by calculating it and the slab apart. The run ends 60 fs after the last atom had 1 eV or was on its way out, or at a limit of time or steps. It goes on for up to 510 fs after the hardest collision while a halogen, or a projectile heavier than He, is driven in and most of the energy is potential, since it may then rebound. If a bond has changed, an atom other than H is over 2 Å from its place, or the slab has gained or lost an atom, it's then relaxed with its back held, which is a sudden quench.", "surface": "The slab was cut from the bulk crystal, with 7 atomic layers and an H-capped back. The lowest 2 layers and their H are held. For this impact it was repeated sideways, to 2 times the area and thickened by 2.7 Å of its crystal. The cell is Si₁₄₄Cl₁₆H₃₂, over 236 Å², and 13.6 Å thick. Here only 64 atoms count as its back, and the rest are free.", "known_errors": "This is one trajectory, and no yield or mean. The first collision changes smoothly with the aim and the energy, but what leaves and what damage stays can change wholly with a shift of a few tenths of an Å, as a real surface's vibrations would bring. The surface is undamaged, where one under a plasma is soon disordered. The electrons stay in their ground state, so an ion's neutralisation energy and any heating of the electrons are left out. The usual cells' sizes and frictions were tested with the learned potential NEP89 and a ZBL repulsion, on 780 impacts of Ar at 25 to 75 eV on 13 surfaces, against cells of about 800 to 1,500 atoms, which for the amorphous ones were wider but no deeper. The projectile's fate was the same in 97%, and the energy that it kept differed by a mean 0.4% of the impact's. Where either cell lost an atom off its top, both lost as many in about 70%. The counts of broken bonds differed by 28% of their mean. This sort of impact hasn't been checked against measurements.", "depths": "Depths count down from the host's top, which is the highest atom of its own elements in the slab at rest, outside any loose molecule, and are negative above that. Bonds are judged by distance.", "first_atoms_near_the_line_of_flight_in_r²SCAN": [{"atom": "Cl", "depth_Å": -1.93, "off_the_line_by_Å": 0.1, "bonded_to": "1 Si", "its_shortest_bond_Å": 2.06, "Bader_charge_e": -0.73}, {"atom": "Si", "depth_Å": 0.0, "off_the_line_by_Å": 0.67, "bonded_to": "3 Si and 1 Cl", "its_shortest_bond_Å": 2.06, "Bader_charge_e": 0.68}, {"atom": "Si", "depth_Å": 1.21, "off_the_line_by_Å": 1.83, "bonded_to": "4 Si", "its_shortest_bond_Å": 2.35}, {"atom": "Si", "depth_Å": 3.84, "off_the_line_by_Å": 1.97, "bonded_to": "4 Si", "its_shortest_bond_Å": 2.37}], "outcome_in_r²SCAN": "The Ar is reflected, and keeps 0.47 eV (0.9% of its energy). Nothing else leaves within 530 fs. Once relaxed, atoms of the slab that have moved by over 1 Å: 4 Si and 2 Cl (the deepest began 4.0 Å beneath the host's top), of which 1 took a like atom's place. The furthest move is 7.16 Å. Bonds between its remaining atoms that are broken: 7 Si–Si and 1 Si–Cl. New ones: 7 Si–Si and 2 Si–Cl (2.16 to 2.66 Å).", "the_trajectory_in_r²SCAN": {"fs": 530, "steps": 226, "the_projectile's_greatest_depth_Å": -2.83, "its_closest_approaches_Å": {"Cl": 1.35, "Si": 3.05}, "falls_to_a_lower_electronic_state": ["0.19 eV at 87 fs"], "what_came_clear": [{"what": "Ar", "through": "the top", "clear_after_fs": 245, "kinetic_energy_far_away_eV": 0.47, "degrees_from_the_normal": 41, "turned_by_degrees": 139, "cost_of_the_rest_of_its_way_when_taken_out_eV": 0.01}], "greatest_kinetic_energy_of_one_of_the_slab's_atoms_eV": {"Si": {"in_the_trajectory": 21.14, "from_a_head-on_collision_of_two_free_atoms": 48.48}, "Cl": {"in_the_trajectory": 29.53, "from_a_head-on_collision_of_two_free_atoms": 49.82}}, "where_the_energy_is_at_the_end_eV": {"the_motion_of_all_that_left": 0.47, "the_motion_of_all_that_stayed": 9.41, "potential_energy": 19.29, "taken_up_by_friction": 20.55, "lost_in_changes_of_electronic_state": 0.19, "lost_by_the_total's_error": 0.09}, "some_steps": {"columns": ["fs", "the projectile's depth, Å", "its kinetic energy, eV", "its nearest atom, Å", "the slab's kinetic energy, eV", "the potential energy, eV"], "rows": [[0.8, -5.61, 50.01, "Cl 3.68", 0.0, -0.01], [5.0, -4.96, 49.94, "Cl 3.03", 0.0, 0.07], [9.2, -4.31, 48.92, "Cl 2.38", 0.01, 1.08], [13.5, -3.66, 41.9, "Cl 1.76", 0.34, 7.75], [18.8, -3.05, 12.78, "Cl 1.35", 10.96, 26.52], [20.1, -2.96, 6.6, "Cl 1.38", 18.14, 25.39], [54.7, -3.02, 0.57, "Cl 3.45", 31.21, 18.23], [92.1, -3.31, 0.5, "Cl 3.14", 20.6, 28.63], [133.7, -3.69, 0.45, "Cl 3.16", 13.58, 34.27], [173.9, -4.13, 0.48, "Cl 3.44", 10.92, 33.63], [215.9, -4.62, 0.49, "Cl 3.87", 15.22, 26.47], [256.8, null, null, null, 14.74, 24.86], [508.8, null, null, null, 10.71, 18.81]]}}, "the_hardest_collision": {"about": "The step with the greatest force on the projectile, before anything had left. Its potential energy counts from the slab at rest and the projectile far away, and is a single point in each method on r²SCAN's structures. ", "fs": 18.8, "depth_Å": -3.05, "nearest_atom": "Cl", "distance_Å": 1.35, "r²SCAN_force_eV_per_Å": 77.2, "the_projectile's_kinetic_energy_eV": 12.78, "potential_energy_eV": {"r²SCAN": 26.52, "r²SCAN+rVV10": 26.39, "PBEsol": 25.39, "RPBE": 26.5}, "the_methods'_spread": "1.13 eV, which is 2% of the impact's energy"}, "afterwards": {"about": "The slab was relaxed in r²SCAN to forces of 0.04 eV/Å, which can leave a few tenths of an eV of strain. The lasting energy is that of this slab, and of each atom or group that was taken out, relaxed and at rest, over the untouched slab's and the free projectile's. The other methods' are single points on r²SCAN's structures. One k-point couples the damage to its periodic images, so each method's value includes +0.82 eV, by which a shifted 2×2 mesh changes r²SCAN's on the same structures.", "lasting_energy_eV (negative is downhill)": {"r²SCAN": 10.71, "r²SCAN+rVV10": 10.5, "PBEsol": 8.72, "RPBE": 9.92}, "methods_on_its_sign": "they agree", "starting_places_with_no_like_atom_within_1_Å": "3 Si and 2 Cl", "the_furthest_moves_of_over_1_Å": ["Cl from -0.09 -0.03 1.93 to -2.97 4.09 -3.16", "Si from 0.40 -0.53 0.00 to 3.91 -3.97 -3.76", "Si from 3.98 -4.10 -3.84 to 5.99 -5.37 -2.87", "Cl from 2.60 -2.73 1.94 to 1.61 -1.81 1.56", "Si from -4.17 4.05 -4.02 to -5.13 3.69 -4.99", "Si from 2.11 -2.24 0.00 to 2.89 -3.01 0.33"]}, "starting_structure": {"about": "36 atoms at and beneath the first contact, relaxed in r²SCAN. All places are in Cartesian Å, with x and y from the aim, and z from the host's top. The line of flight crosses x = y = 0 at z = 1.93.", "cell": [[10.872, 10.872, 0.0], [-10.872, 10.872, 0.0], [0.0, 0.0, 27.6]], "r²SCAN_gap_on_these_k-points_eV": 1.22, "atoms": ["Cl 2.60 -2.73 1.94", "Cl -2.83 2.70 1.94", "Cl 5.32 -0.01 1.94", "Cl -0.11 5.42 1.94", "Cl -0.11 -5.45 1.94", "Cl -5.55 -0.01 1.94", "Cl -0.09 -0.03 1.93", "Cl 2.62 2.69 1.93", "Cl -2.81 -2.75 1.93", "Si 2.11 -2.24 0.00", "Si -3.32 3.20 0.00", "Si 4.83 0.48 0.00", "Si -0.60 -4.96 0.00", "Si -0.60 5.91 0.00", "Si 0.40 -0.53 0.00", "Si 3.12 2.19 0.00", "Si -2.31 -3.25 0.00", "Si 3.91 -1.32 -1.21", "Si 1.19 -4.04 -1.21", "Si -1.53 4.12 -1.21", "Si -4.24 1.40 -1.21", "Si 1.33 1.27 -1.21", "Si -1.39 -1.45 -1.21", "Si 4.04 3.98 -1.21", "Si -4.11 -4.17 -1.21", "Si -0.10 2.69 -2.45", "Si -2.82 -0.02 -2.45", "Si 2.62 -0.03 -2.69", "Si -0.10 -2.75 -2.69", "Si -1.46 1.33 -3.84", "Si 1.26 4.05 -3.84", "Si -4.17 -1.39 -3.84", "Si 1.26 -1.39 -4.02", "Si 3.98 1.33 -4.02", "Si -1.45 -4.11 -4.02", "Si -0.12 0.00 -5.29"]}, "run_times": ["r²SCAN relaxation in VASP (192 atoms): 1,309 s on 32 vCPUs (AMD EPYC).", "single points of a free atom or molecule in VASP, in several spin states (r²SCAN) (1 atoms): 32 s on 16 vCPUs (AMD EPYC).", "a leg of a r²SCAN trajectory in VASP, 6 runs (193 atoms): 6,964 to 7,636 s each on 32 vCPUs (AMD EPYC, Intel Xeon).", "single points in VASP (r²SCAN, r²SCAN+rVV10, PBEsol, RPBE), 3 runs (192 to 193 atoms): 616 to 688 s each on 32 vCPUs (AMD EPYC, Intel Xeon).", "single points of a free atom or molecule in VASP, in several spin states (r²SCAN, r²SCAN+rVV10, PBEsol, RPBE) (1 atoms): 54 s on 16 vCPUs (AMD EPYC).", "r²SCAN relaxation in VASP, after an impact (192 atoms): 3,116 s on 32 vCPUs (AMD EPYC).", "single point in VASP (r²SCAN), 2 runs (192 atoms): 467 to 911 s each on 32 vCPUs (AMD EPYC, Intel Xeon).", "r²SCAN single point in VASP, with Bader's charges by critic2 (192 atoms): 836 s on 32 vCPUs (Intel Xeon)."]}